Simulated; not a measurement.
{"series": "Adsorption of OHx on bare monoclinic ZrO₂(-111), beyond DFT", "what_changes": "the number of H", "about": "These values are gathered from the members' own records, and the series may have further members that aren't given here. A pair of members is compared in the methods that have both. The methods disagree on it if two put it in opposite orders, each by more than any stated margin, and it's otherwise too close to tell if one is within that margin. Signs are counted likewise. A percentage is null where the mean size is within the margin. Agreement between methods doesn't show that they're right.", "quantities": [{"quantity": "adsorption energy, in eV", "methods_and_checks": ["Plane-wave PAW DFT, with one adsorbate in a periodic slab's cell. A learned potential proposed the poses, r²SCAN+rVV10 relaxed the best, and the other functionals took its lowest structure, which they relaxed again on metals and left as it was elsewhere, so another form may be lower in them. Each value is for the lowest structure found in which the adsorbate stays whole, counted from the clean slab and the free adsorbate, and is negative for binding. A member that reacted in every start, or in effect in its lowest structure, is missing. Reactions weren't searched for and no barrier was calculated, so a member with no remark on a lower product may be only metastable too. Members can also differ in their cell, as each one's coverage shows, and unlike surfaces in their slab's thickness and in how fully they're ended. The methods beyond DFT are single points on r²SCAN+rVV10's structures. The RPA takes the whole slab and PBEsol's orbitals, and rSE adds renormalised single excitations. A CCSD(T)-corrected value is RPA+rSE's on the slab, or failing that r²SCAN+rVV10's, plus CCSD(T)'s difference from it on a capped cluster."], "members": [{"member": "O", "note": "0.8 per nm²; O bonded to the surface's Zr at 2.21 Å; in r²SCAN+rVV10 its class is unchecked against measurements; in RPA+rSE its class is unchecked against measurements", "RPA+rSE": -2.67, "RPA": -2.38, "r²SCAN+rVV10": -2.77, "rev-vdW-DF2": -3.03, "RPBE-D3": -2.57, "HSE06-D3": -2.59, "ωB97M-V": -2.64}, {"member": "H2O", "note": "0.8 per nm²; O bonded to the surface's Zr at 2.26 Å, hydrogen-bonded; the search also met a lower product of a reaction, at -1.52 eV in r²SCAN+rVV10; in RPA+rSE its class is unchecked against measurements", "RPA+rSE": -1.28, "RPA": -1.14, "r²SCAN+rVV10": -1.34, "rev-vdW-DF2": -1.18, "RPBE-D3": -1.02, "HSE06-D3": -1.27, "ωB97M-V": -1.31}], "agreement": {"margin": 0.05, "all methods": {"on_each_member's_sign": {"agree": 2, "disagree": 0}, "on_each_pair's_order": {"agree": 1, "disagree": 0}}, "RPA against RPA+rSE": {"on_each_member's_sign": {"agree": 2, "disagree": 0}, "on_each_pair's_order": {"agree": 1, "disagree": 0}, "mean_difference": 0.215, "mean_absolute_difference_as_percent_of_the_mean_size": 10.9, "mean_absolute_difference_in_changes_between_members_as_percent_of_their_mean_size": 10.8}, "r²SCAN+rVV10 against RPA+rSE": {"on_each_member's_sign": {"agree": 2, "disagree": 0}, "on_each_pair's_order": {"agree": 1, "disagree": 0}, "mean_difference": -0.08, "mean_absolute_difference_as_percent_of_the_mean_size": 4.1, "mean_absolute_difference_in_changes_between_members_as_percent_of_their_mean_size": 2.9}, "rev-vdW-DF2 against RPA+rSE": {"on_each_member's_sign": {"agree": 2, "disagree": 0}, "on_each_pair's_order": {"agree": 1, "disagree": 0}, "mean_difference": -0.13, "mean_absolute_difference_as_percent_of_the_mean_size": 11.6, "mean_absolute_difference_in_changes_between_members_as_percent_of_their_mean_size": 33.1}, "RPBE-D3 against RPA+rSE": {"on_each_member's_sign": {"agree": 2, "disagree": 0}, "on_each_pair's_order": {"agree": 1, "disagree": 0}, "mean_difference": 0.18, "mean_absolute_difference_as_percent_of_the_mean_size": 9.1, "mean_absolute_difference_in_changes_between_members_as_percent_of_their_mean_size": 11.5}, "HSE06-D3 against RPA+rSE": {"on_each_member's_sign": {"agree": 2, "disagree": 0}, "on_each_pair's_order": {"agree": 1, "disagree": 0}, "mean_difference": 0.045, "mean_absolute_difference_as_percent_of_the_mean_size": 2.3, "mean_absolute_difference_in_changes_between_members_as_percent_of_their_mean_size": 5.0}, "ωB97M-V against RPA+rSE": {"on_each_member's_sign": {"agree": 2, "disagree": 0}, "on_each_pair's_order": {"agree": 1, "disagree": 0}, "mean_difference": 0.0, "mean_absolute_difference_as_percent_of_the_mean_size": 1.5, "mean_absolute_difference_in_changes_between_members_as_percent_of_their_mean_size": 4.3}}}]}